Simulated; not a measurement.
{"material": "R3m MoS₂(0001) on R-3m Bi₂Te₃(0001)", "family": "junctions of semiconductors and insulators", "design": {"substrate": "Bi2Te3", "film": "MoS2 R3m", "fit": 1}, "method": "One abrupt interface between two stoichiometric slabs in vacuum, at 0 K, with the film strained to the substrate. Indices are on the axes of each space group's standard setting. Each crystal was relaxed beforehand in r²SCAN+rVV10 in VASP. The learned potential PET-MAD ranked its faces and endings, and with D3 chose the arrangement, and but for magnetic metals and some other magnets set the film's thinning and inner displacements and each slab's far face, which DFT holds as they are. r²SCAN+rVV10 in our DFT code (PAW, 480 eV, dipole correction) relaxed up to 6 Å on each side of the interface, and the same atoms of each slab alone, for up to three pairs of endings. The values are those of the pair with the highest work of separation less the cost of its two cuts, which is the potential's less what the bare slabs gain in DFT. Band edges are those of the unstrained bulk crystals in HSE06, plus any spin–orbit shift, lined up by the atoms' potentials in each slab's middle, and followed to the interface along any field there. The spin–orbit shifts of Bi₂Te₃ are HSE06's own, on that build. They're how far the whole zone's edges move, against the mean potential, when the coupling is turned on. The spin–orbit shifts of MoS₂ are from r²SCAN in VASP.", "check_against_measurements": {"summary": "The valence offsets were compared with published measurements on 103 pairs, whatever face was measured, and the conduction offsets on 40, many of them derived from measured gaps. They were 0.91 and 0.93 eV off (root mean square). Half of the valence offsets were within 0.38 eV, but 19 missed by over 1 eV, and the worst by 3.9 eV. Sorted afterwards, those with a face that is said to be made neutral by a partly filled plane, or with a warning of a field, did no better than predicting no change, and those with a gap of over 6 eV were about 1.2 eV off. The work and the dipole are unchecked. About a fifth of the library was added after this comparison: most of its magnets, ordered alloys and semimetals, every crystal of over 24 atoms, and those with Pr, Nd or a noble gas.", "properties": {"valence offset": {"bar": "missed, with a mean error in a change of 0.92 eV, against a bar of 0.35 and 1.76 for predicting no change", "least_change_taken_as_resolved": "0.95 eV"}, "conduction offset": {"bar": "missed, with a mean error in a change of 0.70 eV, against a bar of 0.35 and 1.42 for predicting no change", "least_change_taken_as_resolved": "0.95 eV"}}}, "known_limit": "Our DFT code often warns that a k-mesh, which is shifted off Γ, lacks the crystal's symmetry. For 107 bulk crystals with that warning, the HSE06 gaps were within 0.1 eV of VASP's. Its effect on the slabs is untested.", "warnings": ["Nothing tests how far the two crystals would react in time, or whether this interface could be grown. Other faces, endings or oxygen contents can give very different values."], "caution": "Some of these results are doubtful; see the notes after them.", "substrate": {"formula": "Bi2Te3", "space_group": "R-3m", "lattice_lengths_A": [4.393, 4.393, 31.582], "face": "(0001)", "cells_in_the_ending": 1, "outer_planes_before_relaxing": "Te, Bi at 1.7 Å", "on_the_relaxed_bare_face": "each element's outermost atom lies at a depth of 0.0 Å for Te and 1.7 Å for Bi", "hse06_gap_eV": 0.08, "r2scan_rvv10_gap_without_spin_orbit_coupling_eV": 0.72, "spin_orbit_coupling_included": true, "bare_ionisation_energy_eV": 5.3, "bare_electron_affinity_eV": 5.21}, "film": {"formula": "MoS2", "space_group": "R3m", "lattice_lengths_A": [3.178, 3.178, 18.608], "face": "(0001)", "cells_in_the_ending": 1, "outer_planes_before_relaxing": "S, Mo at 1.6 Å", "on_the_relaxed_bare_face": "each element's outermost atom lies at a depth of 0.0 Å for S and 1.5 Å for Mo", "note": "The lattice lengths are the unstrained crystal's, and the bare levels the strained film's.", "hse06_gap_eV": 1.41, "r2scan_rvv10_gap_without_spin_orbit_coupling_eV": 1.02, "spin_orbit_coupling_included": true, "bare_ionisation_energy_eV": 5.95, "bare_electron_affinity_eV": 4.54}, "fit": "7 cells of MoS₂(0001) on 4 of Bi₂Te₃(0001), with [1-540] along [1-210], in 66.9 Å² and 144 atoms; the film is strained by +4.5% and +4.5% in the plane and −2.0% along its normal", "values": {"valence_offset_eV": -0.46, "conduction_offset_eV": 0.87, "work_of_separation_J_per_m2": 0.26, "shortest_distance_across_A": 3.47, "interface_dipole_eV": 0.2, "alignment": "straddling (type I), with the lower conduction edge in Bi₂Te₃ and the higher valence edge in Bi₂Te₃"}, "standard_errors": {}, "definitions": {"valence_offset_eV": "The film's valence edge less the substrate's.", "conduction_offset_eV": "The film's conduction edge less the substrate's.", "work_of_separation_J_per_m2": "The energy to part the interface into two relaxed slabs, with the film still strained.", "shortest_distance_across_A": "The shortest distance between an atom of the substrate and one of the film.", "interface_dipole_eV": "How far joining raises the film's levels against the substrate's, from where a common vacuum level puts them."}, "search": ["the learned potential PET-MAD, with D3's dispersion, relaxed 32 placings, and has a work of separation of 0.27 J/m² for this one", "Bi₂Te₃ ends, before relaxing and in one cell of its face, in Te, Bi at 1.7 Å", "MoS₂ ends, before relaxing and in one cell of its face, in S, Mo at 1.6 Å"], "other_endings": [], "bonding": "shortest distance across 3.47 Å (S–Te, the film's atom first); contacts within 1.17 times their covalent radii and 0.7 Å of both atoms' shortest: none", "structure": {"cell_A": [[8.786, 0.0, 0.0], [-4.393, 7.609, 0.0], [0.0, 0.0, 67.2]], "symbols": "Te Bi Te Bi Te Te Bi Te Bi Te Te Bi Te Bi Te Te Bi Te Bi Te Te Bi Te Bi Te Te Bi Te Bi Te Te Bi Te Bi Te Te Bi Te Bi Te Te Bi Te Bi Te Te Bi Te Bi Te Te Bi Te Bi Te Te Bi Te Bi Te S Mo S S Mo S S Mo S S Mo S S Mo S S Mo S S Mo S S Mo S S Mo S S Mo S S Mo S S Mo S S Mo S S Mo S S Mo S S Mo S S Mo S S Mo S S Mo S S Mo S S Mo S S Mo S S Mo S S Mo S S Mo S S Mo S S Mo S S Mo S", "substrate_atoms": 60, "positions_from_the_learned_potential_A": [[0.01, 0.0, 7.02], [2.2, 1.27, 8.73], [0.0, 2.54, 10.79], [0.0, 0.0, 12.83], [2.2, 1.27, 14.54], [0.0, 2.54, 17.56], [2.2, 3.8, 19.28], [2.2, 1.27, 21.31], [0.0, 2.54, 23.35], [2.2, 3.8, 25.07], [2.2, 1.27, 28.08], [-0.0, 2.54, 29.8], [4.39, 7.61, 31.84], [2.19, 1.25, 33.91], [-0.01, 2.53, 35.61], [-2.19, 3.81, 7.02], [0.01, 5.08, 8.73], [-2.19, 6.34, 10.79], [-2.2, 3.8, 12.83], [-0.0, 5.07, 14.54], [-2.2, 6.34, 17.56], [-0.0, 7.61, 19.28], [-0.0, 5.07, 21.31], [-2.2, 6.34, 23.35], [-0.0, 7.61, 25.07], [0.0, 5.07, 28.08], [-2.2, 6.34, 29.8], [6.59, 3.81, 31.83], [-0.01, 5.06, 33.89], [-2.19, 6.33, 35.61], [4.4, 0.0, 7.02], [6.6, 1.27, 8.73], [4.4, 2.54, 10.79], [4.39, 0.0, 12.83], [6.59, 1.27, 14.54], [4.39, 2.54, 17.56], [6.59, 3.8, 19.28], [6.59, 1.27, 21.31], [4.39, 2.54, 23.35], [6.59, 3.8, 25.07], [6.59, 1.27, 28.08], [4.39, 2.54, 29.8], [-0.01, 7.6, 31.84], [6.58, 1.27, 33.89], [4.39, 2.53, 35.61], [2.2, 3.81, 7.02], [4.4, 5.08, 8.73], [2.2, 6.34, 10.79], [2.2, 3.8, 12.83], [4.39, 5.07, 14.54], [2.2, 6.34, 17.56], [4.39, 7.61, 19.28], [4.39, 5.07, 21.31], [2.2, 6.34, 23.35], [4.39, 7.61, 25.07], [4.39, 5.07, 28.08], [2.2, 6.34, 29.8], [2.2, 3.8, 31.84], [4.39, 5.06, 33.9], [2.19, 6.35, 35.57], [-3.45, 7.25, 60.18], [-2.82, 5.44, 58.67], [-3.45, 7.25, 57.15], [2.2, 1.09, 54.14], [-1.56, 6.89, 52.62], [2.2, 1.09, 51.1], [-1.56, 6.89, 48.06], [-3.45, 7.25, 46.54], [-1.56, 6.89, 45.03], [-3.44, 7.27, 42.01], [-2.82, 5.46, 40.49], [-3.46, 7.27, 38.98], [2.2, 6.17, 60.18], [2.82, 4.35, 58.67], [2.19, 6.17, 57.15], [7.85, 0.0, 54.14], [4.09, 5.8, 52.62], [7.85, 0.01, 51.1], [4.09, 5.8, 48.06], [2.2, 6.17, 46.54], [4.08, 5.8, 45.03], [2.2, 6.18, 42.02], [2.83, 4.36, 40.5], [2.2, 6.17, 39.01], [4.71, 3.99, 60.18], [5.34, 2.18, 58.67], [4.71, 3.99, 57.15], [-2.82, 5.44, 54.14], [6.6, 3.63, 52.62], [-2.82, 5.44, 51.1], [6.6, 3.63, 48.06], [4.71, 3.99, 46.54], [6.59, 3.63, 45.03], [4.72, 4.0, 42.01], [5.34, 2.19, 40.49], [4.71, 4.01, 38.98], [-0.94, 5.08, 60.18], [-0.31, 3.27, 58.67], [-0.94, 5.08, 57.15], [0.32, 6.53, 54.14], [0.95, 4.72, 52.62], [0.32, 6.53, 51.1], [0.95, 4.72, 48.06], [-0.94, 5.08, 46.54], [0.95, 4.72, 45.03], [-0.94, 5.09, 42.01], [-0.31, 3.27, 40.49], [-0.93, 5.09, 38.98], [1.57, 2.9, 60.18], [2.2, 1.09, 58.67], [1.57, 2.91, 57.15], [2.83, 4.35, 54.14], [3.46, 2.54, 52.62], [2.83, 4.35, 51.1], [3.46, 2.54, 48.06], [1.57, 2.9, 46.54], [3.46, 2.54, 45.03], [1.57, 2.91, 42.01], [2.2, 1.11, 40.49], [1.59, 2.92, 38.98], [4.08, 0.73, 60.18], [0.31, 6.53, 58.67], [4.08, 0.73, 57.15], [5.34, 2.18, 54.14], [5.97, 0.37, 52.62], [5.34, 2.18, 51.1], [5.97, 0.37, 48.06], [4.09, 0.73, 46.54], [5.97, 0.37, 45.03], [4.08, 0.75, 42.01], [0.32, 6.54, 40.5], [4.09, 0.73, 38.98], [7.22, 1.82, 60.18], [7.85, 0.01, 58.67], [7.22, 1.82, 57.15], [-0.31, 3.27, 54.14], [0.32, 1.46, 52.62], [-0.31, 3.27, 51.1], [0.32, 1.45, 48.06], [7.22, 1.82, 46.54], [0.32, 1.45, 45.03], [7.22, 1.84, 42.01], [7.85, 0.02, 40.5], [7.22, 1.82, 38.97]], "relaxed_positions_A": [[0.01, 0.0, 7.02], [2.2, 1.27, 8.73], [0.0, 2.54, 10.79], [0.0, 0.0, 12.83], [2.2, 1.27, 14.54], [0.0, 2.54, 17.56], [2.2, 3.8, 19.28], [2.2, 1.27, 21.31], [0.0, 2.54, 23.35], [2.2, 3.8, 25.07], [2.2, 1.27, 28.08], [0.0, 2.54, 29.8], [4.39, 7.61, 31.85], [2.19, 1.27, 33.9], [-0.02, 2.54, 35.6], [-2.19, 3.81, 7.02], [0.01, 5.08, 8.73], [-2.19, 6.34, 10.79], [-2.2, 3.8, 12.83], [0.0, 5.07, 14.54], [-2.2, 6.34, 17.56], [0.0, 7.61, 19.28], [0.0, 5.07, 21.31], [-2.2, 6.34, 23.35], [0.0, 7.61, 25.07], [0.0, 5.07, 28.08], [-2.2, 6.34, 29.8], [6.58, 3.81, 31.84], [-0.01, 5.07, 33.88], [-2.2, 6.33, 35.61], [4.4, 0.0, 7.02], [6.6, 1.27, 8.73], [4.4, 2.54, 10.79], [4.39, 0.0, 12.83], [6.59, 1.27, 14.54], [4.39, 2.54, 17.56], [6.59, 3.8, 19.28], [6.59, 1.27, 21.31], [4.39, 2.54, 23.35], [6.59, 3.8, 25.07], [6.59, 1.27, 28.08], [4.39, 2.54, 29.8], [-0.01, 7.61, 31.85], [6.58, 1.28, 33.87], [4.38, 2.54, 35.6], [2.2, 3.81, 7.02], [4.4, 5.08, 8.73], [2.2, 6.34, 10.79], [2.2, 3.8, 12.83], [4.39, 5.07, 14.54], [2.2, 6.34, 17.56], [4.39, 7.61, 19.28], [4.39, 5.07, 21.31], [2.2, 6.34, 23.35], [4.39, 7.61, 25.07], [4.39, 5.07, 28.08], [2.2, 6.34, 29.8], [2.19, 3.8, 31.85], [4.39, 5.07, 33.88], [2.19, 6.35, 35.56], [-3.45, 7.26, 60.18], [-2.82, 5.45, 58.67], [-3.45, 7.27, 57.15], [2.2, 1.1, 54.14], [-1.56, 6.9, 52.62], [2.2, 1.1, 51.11], [-1.56, 6.9, 48.06], [-3.45, 7.27, 46.54], [-1.56, 6.9, 45.03], [-3.44, 7.27, 42.01], [-2.82, 5.45, 40.5], [-3.46, 7.27, 38.99], [2.2, 6.18, 60.18], [2.82, 4.37, 58.67], [2.19, 6.18, 57.15], [7.85, 0.02, 54.14], [4.08, 5.82, 52.62], [7.85, 0.02, 51.11], [4.09, 5.81, 48.06], [2.2, 6.18, 46.54], [4.08, 5.82, 45.03], [2.2, 6.18, 42.03], [2.83, 4.36, 40.52], [2.2, 6.17, 39.02], [4.71, 4.0, 60.18], [5.33, 2.19, 58.67], [4.7, 4.0, 57.15], [-2.82, 5.45, 54.14], [6.59, 3.64, 52.62], [-2.82, 5.45, 51.11], [6.6, 3.64, 48.06], [4.71, 4.0, 46.54], [6.59, 3.64, 45.03], [4.72, 4.0, 42.02], [5.34, 2.19, 40.5], [4.71, 4.01, 38.99], [-0.94, 5.09, 60.18], [-0.31, 3.28, 58.67], [-0.94, 5.09, 57.15], [0.32, 6.54, 54.14], [0.95, 4.73, 52.62], [0.32, 6.54, 51.11], [0.95, 4.73, 48.06], [-0.94, 5.09, 46.54], [0.95, 4.73, 45.03], [-0.94, 5.08, 42.01], [-0.31, 3.27, 40.5], [-0.93, 5.09, 38.99], [1.57, 2.92, 60.18], [2.2, 1.1, 58.67], [1.57, 2.92, 57.15], [2.83, 4.37, 54.14], [3.46, 2.55, 52.62], [2.83, 4.37, 51.11], [3.46, 2.55, 48.06], [1.57, 2.92, 46.54], [3.46, 2.55, 45.03], [1.57, 2.91, 42.01], [2.2, 1.1, 40.5], [1.58, 2.92, 38.99], [4.08, 0.74, 60.18], [0.31, 6.54, 58.67], [4.08, 0.74, 57.15], [5.34, 2.19, 54.14], [5.97, 0.38, 52.62], [5.34, 2.19, 51.11], [5.97, 0.38, 48.06], [4.08, 0.74, 46.54], [5.97, 0.38, 45.03], [4.08, 0.74, 42.01], [0.32, 6.54, 40.51], [4.09, 0.73, 38.99], [7.22, 1.83, 60.18], [7.84, 0.02, 58.67], [7.21, 1.83, 57.15], [-0.31, 3.28, 54.14], [0.32, 1.47, 52.62], [-0.31, 3.28, 51.11], [0.32, 1.47, 48.06], [7.22, 1.83, 46.54], [0.32, 1.47, 45.03], [7.22, 1.83, 42.01], [7.85, 0.02, 40.51], [7.22, 1.82, 38.99]], "largest_force_eV_per_A": 0.02}, "notes_on_the_results": {"warnings": ["Spin–orbit coupling may close or invert Bi₂Te₃'s gap, so its edges may be out by a few tenths of an eV.", "Alone, the slab of MoS₂ has states deep in its gap, as a face that isn't fully reconstructed does. Its bare levels, the dipole and the work may therefore be far from a real surface's, and so may the line-up where the crystals hardly bond.", "The comparison with measurements had no search of the whole zone, and took every spin–orbit shift from r²SCAN, so it doesn't test how the edges of Bi₂Te₃ are found here."]}, "run_times": ["structure search with the learned potential PET-MAD and D3 (144 atoms): 143 s on 16 vCPUs (AMD EPYC).", "r²SCAN+rVV10 potentials and edges of a bulk crystal in our DFT code, 2 runs (3 to 5 atoms): 7 to 9 s each on 16 vCPUs (AMD EPYC).", "HSE06 band edges of a bulk crystal in our DFT code, 2 runs (3 to 5 atoms): 10 to 17 s each on 16 vCPUs (AMD EPYC).", "r²SCAN+rVV10 relaxation of a slab in our DFT code, 3 runs (60 to 144 atoms): 41 to 216 s each on 16 vCPUs (Intel Xeon).", "r²SCAN+rVV10 single point of a slab in our DFT code (144 atoms): 160 s on 60 vCPUs (Intel Xeon).", "r²SCAN+rVV10 single point of a slab in our DFT code, 2 runs (60 to 84 atoms): 45 to 53 s each on 16 vCPUs (AMD EPYC).", "HSE06 band edges of Bi₂Te₃, at listed points and over the zone, in our DFT code (5 atoms): 14 s on 16 vCPUs (AMD EPYC).", "HSE06 band edges of Bi₂Te₃ over the zone, without and with spin–orbit coupling, each started from r²SCAN, in our DFT code (5 atoms): 174 s on 16 vCPUs (Intel Xeon).", "HSE06 band edges of MoS₂, at listed points and over the zone, in our DFT code (3 atoms): 16 s on 16 vCPUs (AMD EPYC)."]}